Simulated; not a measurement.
{"subject": "a clean grain boundary", "material": "HfN (rock salt)", "boundary": "Σ35 (513)[11-2] symmetric tilt boundary", "method": "Plane-wave PAW DFT in our DFT code, at 0 K, without vibrations or spin–orbit coupling. The cell is a periodic bicrystal of 64 atoms, with two equivalent boundaries about 13 Å apart. r²SCAN relaxed its atoms (to 0.01 eV/Å, from a shaken start in place of the program's test for saddles) and its third vector, with the other two held at r²SCAN's bulk lattice. The boundary's energy is the bicrystal's excess over the perfect crystal, on the same k-points in the plane. The work of separation is the energy to part one boundary into two faces in the same repeat, so it has no plastic work and no larger reconstruction. The faces are as the cut leaves them, and may keep part of the boundary. r²SCAN relaxed the faces on a coarser mesh, and their energy is on the bicrystal's. The values in PBEsol and RPBE are single points on r²SCAN's structures, scaled evenly to each method's own bulk volume. The bicrystal's mesh has 108 k-points, a Gaussian smearing of 0.15 eV is extrapolated to none, and the smooth cutoff's middle is 510 eV in r²SCAN, 480 eV in PBEsol and 480 eV in RPBE. The search for lower electronic states was on for these energies.", "search": "Potentials only proposed the structures. 4,665 trials, many with annealing, varied the grains' slide and the boundary's number of atoms, in repeats of up to 2 coincidence cells, at the crystal's own composition. Most ran on the learned potential NEP89, and the learned potential PET-MAD ranked the best. The first two searches, which were independent, did not end on the same energy. r²SCAN relaxed 4 candidates, and this is the lowest that ended soundly, or the simplest within 0.003 J/m² plus 0.7% of it. The cut is the weakest that the potential found among 45 flat and wavy ones, with the two weakest compared in r²SCAN.", "lab_check": "Our energies of conducting compounds' boundaries have no lab check, as we found no usable measurement.", "our_tests": "These are of samples from all our crystals. Of 62 boundaries searched again, about three times as long and from other seeds, 4 fell by 3 to 5% in energy and no other by over 1%. In 30, grains 1.7 times as thick changed the energy by 1.3% on average (at most 6.5%), and the excess volume by 0.03 Å (10% of its mean). Relaxing 13 again, with no symmetry and the program's own tolerances and test for saddles, left 12 within 0.5%, while one grain of the other transformed. On six, VASP's r²SCAN was within 3% of our DFT code's in the work of separation, and in the energy within 4%, or 0.003 J/m² for a twin of 0.02.", "doubts": ["Its work of separation is an upper bound, as a larger repeat or a further search may find a weaker cut."], "geometry": {"relation": "The upper grain is the lower one turned by 180° about the boundary's normal.", "disorientation_deg": 34.0, "lower_grain's_directions": {"x": "[11-2]", "y": "[-5 13 4]"}, "r²SCAN_lattice_constants_A": [4.525, 4.525, 4.525], "in_series": ["symmetric tilt about [11-2], at 122.9° (the tilt angle, which is 0° on (1-10))"]}, "boundary_energy_J_m2": {"r²SCAN": 1.966, "PBEsol": 2.244, "RPBE": 1.712}, "work_of_separation_J_m2": {"r²SCAN": 2.86, "PBEsol": 3.09, "RPBE": 2.25}, "agreement": "The methods agree on the sign of the boundary's energy, and span 27% of r²SCAN's value. The methods agree on the sign of the work of separation, and span 29% of r²SCAN's value.", "r²SCAN_plain_faces": {"about": "r²SCAN relaxed the perfect crystal's slab, 14 Å thick or more and in its smallest repeat, at the flat cut on this plane that the potential found weakest. Where the grains' planes differ, it's the mean of their two slabs. The work to those faces is the work of that cleaving less the boundary's energy.", "work_of_cleaving_the_perfect_crystal_J_m2": 4.85, "work_of_separation_to_those_faces_J_m2": 2.89}, "r²SCAN_form": {"about": "A bond joins unlike atoms within 2.83 Å, so any between like atoms go uncounted. An atom is disturbed if its nearest shells, of twelve or more atoms, lie, as a root mean square, over a tenth of the shortest bond from their places in either grain. A hole's radius is the distance from its middle to the nearest nucleus. Counts are for one boundary.", "excess_volume_A3_per_A2": 0.62, "repeat_in_coincidence_cells": 1, "repeat's_area_A2": 30.3, "the_boundary's_plane_is": "no mirror or glide plane", "disturbed_atoms_per_nm2": 49.5, "net_bonds_missing_per_nm2": 16.5, "bonds_cut_in_separation_per_nm2": 13.2, "shortest_distances_A": {"bicrystal": {"Hf–Hf": 3.04, "Hf–N": 2.06, "N–N": 2.64}, "bulk": {"Hf–Hf": 3.2, "Hf–N": 2.26, "N–N": 3.2}}, "roomiest_hole's_radius_A": {"bicrystal": 2.18, "bulk": 1.96}}, "r²SCAN_sites": {"about": "The 12 most disturbed of the boundary's unlike sites, and then the bulk's.", "columns": ["element", "height_over_the_boundary_A", "in_each_repeat", "bonds", "shortest_bond_A", "mean_bond_A", "voronoi_volume_A3", "bader_charge_e"], "rows": [["N", -0.92, 1, 4, 2.06, 2.12, 13.2, -1.79], ["Hf", 0.42, 1, 5, 2.15, 2.22, 13.1, 1.81], ["N", 0.43, 1, 6, 2.2, 2.36, 13.6, -1.98], ["Hf", -1.11, 1, 5, 2.16, 2.25, 13.4, 1.72], ["Hf", 1.1, 1, 4, 2.22, 2.25, 15.9, 1.79], ["N", 1.7, 1, 5, 2.11, 2.21, 12.2, -1.87], ["N", -1.39, 1, 5, 2.2, 2.26, 13.4, -1.95], ["Hf", -1.6, 1, 6, 2.06, 2.29, 12.1, 2.22], ["Hf", 1.93, 1, 5, 2.25, 2.29, 13.8, 1.51], ["N", -2.25, 1, 5, 2.16, 2.24, 13.4, -1.9], ["N", 2.23, 1, 6, 2.23, 2.25, 11.5, -2.04], ["N", 2.98, 1, 6, 2.22, 2.26, 11.5, -2.01], ["Hf", "bulk", null, 6, 2.26, 2.26, 11.6, 2.02], ["N", "bulk", null, 6, 2.26, 2.26, 11.6, -2.02]]}, "r²SCAN_other_forms": [{"repeat_in_coincidence_cells": 2, "boundary_energy_J_m2": 1.967, "excess_volume_A3_per_A2": 0.62}, {"repeat_in_coincidence_cells": 1, "boundary_energy_J_m2": 2.045, "excess_volume_A3_per_A2": 0.52}], "r²SCAN_structure": {"about": "The relaxed bicrystal, in Cartesian Å. One boundary lies at z = 12.86, and the other at about 0.", "cell": [[5.542, 0.0, 0.0], [-0.924, 5.465, 0.0], [0.0, 0.0, 25.718]], "atoms": ["Hf -0.24 3.81 0.42", "N 1.70 0.30 0.43", "Hf 2.63 2.21 1.10", "N 3.59 4.26 1.70", "Hf -0.09 0.87 1.93", "N 0.84 2.92 2.23", "Hf 1.77 4.92 2.54", "N 3.57 1.51 2.98", "Hf 4.57 3.49 3.43", "N 0.85 0.06 3.82", "Hf 1.74 2.12 4.14", "N 2.68 4.14 4.54", "Hf 4.50 0.70 4.93", "N -0.08 2.72 5.35", "Hf 0.82 4.77 5.73", "N 2.68 1.33 6.10", "Hf 3.62 3.35 6.49", "N 4.51 5.40 6.83", "Hf 0.84 1.96 7.22", "N 1.77 3.97 7.63", "Hf 3.61 0.53 8.03", "N 4.52 2.58 8.38", "Hf -0.11 4.62 8.74", "N 1.81 1.14 9.18", "Hf 2.67 3.19 9.60", "N 3.58 5.21 9.96", "Hf -0.04 1.77 10.25", "N 0.84 3.84 10.61", "Hf 2.71 0.39 11.26", "N 3.67 2.37 11.46", "Hf 4.62 4.38 11.74", "N 0.84 0.91 11.94", "Hf 4.86 1.65 13.28", "N 2.92 5.16 13.29", "Hf 1.99 3.26 13.96", "N 1.02 1.21 14.56", "Hf 4.71 4.59 14.79", "N 3.78 2.54 15.09", "Hf 2.85 0.54 15.40", "N 1.05 3.96 15.84", "Hf 0.05 1.97 16.29", "N 3.77 5.40 16.68", "Hf 2.88 3.34 17.00", "N 1.94 1.33 17.40", "Hf 0.12 4.76 17.79", "N 4.70 2.74 18.21", "Hf 3.80 0.70 18.58", "N 1.94 4.13 18.96", "Hf 1.00 2.12 19.35", "N 0.11 0.06 19.69", "Hf 3.78 3.50 20.08", "N 2.85 1.49 20.49", "Hf 1.01 4.94 20.89", "N 0.10 2.88 21.24", "Hf 4.72 0.85 21.60", "N 2.81 4.32 22.04", "Hf 1.95 2.27 22.46", "N 1.04 0.25 22.82", "Hf 4.66 3.69 23.11", "N 3.78 1.63 23.47", "Hf 1.91 5.07 24.12", "N 0.94 3.10 24.32", "Hf 0.00 1.08 24.60", "N 3.78 4.55 24.80"]}, "notes_on_the_results": {"doubts": ["In r²SCAN, PBEsol and RPBE the cleaved cell is spin-polarised."]}, "run_times": ["search for the boundary's low forms, on the learned potential NEP89 (in LAMMPS) and the learned potential PET-MAD, 4 runs: 730 to 1,046 s each on 16 vCPUs (AMD EPYC, Intel Xeon).", "r²SCAN relaxation of the bulk, in our DFT code (2 atoms): 20 s on 16 vCPUs (AMD EPYC).", "r²SCAN relaxation of one form of the boundary, with single points of it and of the perfect crystal, in our DFT code, 4 runs (60 to 128 atoms): 390 to 2,349 s each on 16 vCPUs (Intel Xeon).", "r²SCAN single points of the bicrystal and the perfect crystal, in our DFT code (64 atoms): 1,642 s on 16 vCPUs (Intel Xeon).", "search for the weakest cut, on the learned potential PET-MAD (64 atoms): 52 s on 16 vCPUs (AMD EPYC).", "r²SCAN relaxation and single point of the cleaved cell, in our DFT code (64 atoms): 10,658 s on 16 vCPUs (Intel Xeon).", "r²SCAN relaxation and single point of the cleaved cell, in our DFT code, in which at least one calculation stopped for want of memory (64 atoms): 6,670 s on 16 vCPUs (Intel Xeon).", "r²SCAN relaxation and single point of the cleaved cell, in our DFT code, 2 runs (38 to 64 atoms): 100 to 168 s each on one H100.", "PBEsol relaxation of the bulk, in our DFT code (2 atoms): 17 s on 16 vCPUs (AMD EPYC).", "PBEsol single points of the bicrystal and the perfect crystal, in our DFT code (64 atoms): 28 s on one H100.", "PBEsol single point of the cleaved cell, in our DFT code (64 atoms): 49 s on one H100.", "RPBE relaxation of the bulk, in our DFT code (2 atoms): 18 s on 16 vCPUs (AMD EPYC).", "RPBE single points of the bicrystal and the perfect crystal, in our DFT code (64 atoms): 24 s on one H100.", "RPBE single point of the cleaved cell, in our DFT code (64 atoms): 47 s on one H100.", "r²SCAN single points of the bicrystal and the perfect crystal, in our DFT code, 2 runs (60 to 128 atoms): 32 to 63 s each on one H100.", "search for the perfect crystal's weakest flat cut, on the learned potential PET-MAD (38 atoms): 21 s on 8 vCPUs (Intel Xeon)."]}